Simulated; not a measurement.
{"series": "Adsorption of compounds of Ru on β-Si₃N₄(0001) with 6.0 OH and 6.0 NH per nm², beyond DFT", "what_changes": "the ligands", "about": "These values are gathered from the members' own records, and the series may have further members that aren't given here. A pair of members is compared in the methods that have both. The methods disagree on it if two put it in opposite orders, each by more than any stated margin, and it's otherwise too close to tell if one is within that margin. Signs are counted likewise. A percentage is null where the mean size is within the margin. Agreement between methods doesn't show that they're right.", "quantities": [{"quantity": "adsorption energy, in eV", "methods_and_checks": ["Plane-wave PAW DFT, with one adsorbate in a periodic slab's cell. A learned potential proposed the poses, r²SCAN+rVV10 relaxed the best, and the other functionals took its lowest structure, which they relaxed again on metals and left as it was elsewhere, so another form may be lower in them. Each value is for the lowest structure found in which the adsorbate stays whole, counted from the clean slab and the free adsorbate, and is negative for binding. A member that reacted in every start, or in effect in its lowest structure, is missing. Reactions weren't searched for and no barrier was calculated, so a member with no remark on a lower product may be only metastable too. Members can also differ in their cell, as each one's coverage shows, and unlike surfaces in their slab's thickness and in how fully they're ended. The methods beyond DFT are single points on r²SCAN+rVV10's structures. The RPA takes the whole slab and PBEsol's orbitals, and rSE adds renormalised single excitations. A CCSD(T)-corrected value is RPA+rSE's on the slab, or failing that r²SCAN+rVV10's, plus CCSD(T)'s difference from it on a capped cluster."], "members": [{"member": "RuO4", "note": "0.7 per nm²; hydrogen-bonded; counted from a metastable form of the clean slab; in r²SCAN+rVV10 its class is unchecked against measurements; in CCSD(T) its class is unchecked against measurements", "CCSD(T)-corrected": -0.44, "RPA+rSE": -0.46, "RPA": -0.32, "r²SCAN+rVV10": -0.49, "rev-vdW-DF2": -0.33, "RPBE-D3": -0.44, "HSE06-D3": -0.5, "ωB97M-V": -0.47}, {"member": "RuCp2", "note": "0.7 per nm²; no bond to the surface; counted from a metastable form of the clean slab; in r²SCAN+rVV10 its class is unchecked against measurements; in CCSD(T) its class is unchecked against measurements; a value beyond DFT has a doubt", "CCSD(T)-corrected": -0.5, "RPA+rSE": -0.56, "RPA": -0.45, "r²SCAN+rVV10": -0.64, "rev-vdW-DF2": -0.53, "RPBE-D3": -0.58, "HSE06-D3": -0.67, "ωB97M-V": -0.69}], "agreement": {"margin": 0.05, "all methods": {"on_each_member's_sign": {"agree": 2, "disagree": 0}, "on_each_pair's_order": {"agree": 1, "disagree": 0}}, "RPA+rSE against CCSD(T)-corrected": {"on_each_member's_sign": {"agree": 2, "disagree": 0}, "on_each_pair's_order": {"agree": 1, "disagree": 0}, "mean_difference": -0.04, "mean_absolute_difference_as_percent_of_the_mean_size": 8.5, "mean_absolute_difference_in_changes_between_members_as_percent_of_their_mean_size": 66.7}, "RPA against CCSD(T)-corrected": {"on_each_member's_sign": {"agree": 2, "disagree": 0}, "on_each_pair's_order": {"agree": 1, "disagree": 0}, "mean_difference": 0.085, "mean_absolute_difference_as_percent_of_the_mean_size": 18.1, "mean_absolute_difference_in_changes_between_members_as_percent_of_their_mean_size": 116.7}, "r²SCAN+rVV10 against CCSD(T)-corrected": {"on_each_member's_sign": {"agree": 2, "disagree": 0}, "on_each_pair's_order": {"agree": 1, "disagree": 0}, "mean_difference": -0.095, "mean_absolute_difference_as_percent_of_the_mean_size": 20.2, "mean_absolute_difference_in_changes_between_members_as_percent_of_their_mean_size": 150.0}, "rev-vdW-DF2 against CCSD(T)-corrected": {"on_each_member's_sign": {"agree": 2, "disagree": 0}, "on_each_pair's_order": {"agree": 1, "disagree": 0}, "mean_difference": 0.04, "mean_absolute_difference_as_percent_of_the_mean_size": 14.9, "mean_absolute_difference_in_changes_between_members_as_percent_of_their_mean_size": 233.3}, "RPBE-D3 against CCSD(T)-corrected": {"on_each_member's_sign": {"agree": 2, "disagree": 0}, "on_each_pair's_order": {"agree": 1, "disagree": 0}, "mean_difference": -0.04, "mean_absolute_difference_as_percent_of_the_mean_size": 8.5, "mean_absolute_difference_in_changes_between_members_as_percent_of_their_mean_size": 133.3}, "HSE06-D3 against CCSD(T)-corrected": {"on_each_member's_sign": {"agree": 2, "disagree": 0}, "on_each_pair's_order": {"agree": 1, "disagree": 0}, "mean_difference": -0.115, "mean_absolute_difference_as_percent_of_the_mean_size": 24.5, "mean_absolute_difference_in_changes_between_members_as_percent_of_their_mean_size": 183.3}, "ωB97M-V against CCSD(T)-corrected": {"on_each_member's_sign": {"agree": 2, "disagree": 0}, "on_each_pair's_order": {"agree": 1, "disagree": 0}, "mean_difference": -0.11, "mean_absolute_difference_as_percent_of_the_mean_size": 23.4, "mean_absolute_difference_in_changes_between_members_as_percent_of_their_mean_size": 266.7}}}]}